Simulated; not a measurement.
{"material": "I4mm Pb₂ZrTiO₆(100) [perovskite (110)] on Pnma Na₂S₅(110)", "family": "junctions of semiconductors and insulators", "design": {"substrate": "Na2S5", "film": "Pb2ZrTiO6", "fit": 1}, "method": "One abrupt interface between two stoichiometric slabs in vacuum, at 0 K, with the film strained to the substrate. Indices are on the axes of each space group's standard setting. Each crystal was relaxed beforehand in r²SCAN+rVV10 in VASP. The learned potential PET-MAD ranked its faces and endings, and with D3 chose the arrangement, and but for magnetic metals and some other magnets set the film's thinning and inner displacements and each slab's far face, which DFT holds as they are. r²SCAN+rVV10 in our DFT code (PAW, 480 eV, dipole correction) relaxed up to 6 Å on each side of the interface, and the same atoms of each slab alone, for up to three pairs of endings. The values are those of the pair with the highest work of separation less the cost of its two cuts, which is the potential's less what the bare slabs gain in DFT. That pair's bare film is then compared, by its shape, with a table, made once beforehand, of the substrates that this library's calculations relaxed for the same cut of its face. Here the most like of them lies clearly above the lowest in a cell that tiles this one, of those with no more paired anions. So the film is also started from that lowest slab, strained to fit, and relaxed and run in the same way as the search's. It ends 0.27 J/m² lower, so the work of separation, the film's bare levels and the dipole are that film's. The field that carries the film's band edges to the interface in the joined cell is still fitted with the search's own film. Band edges are those of the unstrained bulk crystals in HSE06, plus any spin–orbit shift, lined up by the atoms' potentials in each slab's middle, and followed to the interface along any field there. The spin–orbit shifts of Pb₂ZrTiO₆ are HSE06's own, on that build. They're how far the whole zone's edges move, against the mean potential, when the coupling is turned on.", "check_against_measurements": {"summary": "The valence offsets were compared with published measurements on 103 pairs, whatever face was measured, and the conduction offsets on 40, many of them derived from measured gaps. They were 0.91 and 0.93 eV off (root mean square). Half of the valence offsets were within 0.38 eV, but 19 missed by over 1 eV, and the worst by 3.9 eV. Sorted afterwards, those with a face that is said to be made neutral by a partly filled plane, or with a warning of a field, did no better than predicting no change, and those with a gap of over 6 eV were about 1.2 eV off. The work and the dipole are unchecked. About a fifth of the library was added after this comparison: most of its magnets, ordered alloys and semimetals, every crystal of over 24 atoms, and those with Pr, Nd or a noble gas.", "properties": {"valence offset": {"bar": "missed, with a mean error in a change of 0.92 eV, against a bar of 0.35 and 1.76 for predicting no change", "least_change_taken_as_resolved": "0.95 eV"}, "conduction offset": {"bar": "missed, with a mean error in a change of 0.70 eV, against a bar of 0.35 and 1.42 for predicting no change", "least_change_taken_as_resolved": "0.95 eV"}}}, "known_limit": "Our DFT code often warns that a k-mesh, which is shifted off Γ, lacks the crystal's symmetry. For 107 bulk crystals with that warning, the HSE06 gaps were within 0.1 eV of VASP's. Its effect on the slabs is untested.", "warnings": ["Only those faces of Na₂S₅ that have small cells were tried, so it may have one of lower energy.", "Pb₂ZrTiO₆ is a small ordered cell, which stands for a crystal whose mixed atoms are usually disordered. Its gap and band edges may differ from a random one's by a few tenths of an eV.", "Nothing tests how far the two crystals would react in time, or whether this interface could be grown. Other faces, endings or oxygen contents can give very different values."], "caution": "Some of these results are doubtful; see the notes after them.", "substrate": {"formula": "Na2S5", "space_group": "Pnma", "lattice_lengths_A": [7.573, 14.385, 5.74], "face": "(110)", "cells_in_the_ending": 1, "outer_planes_before_relaxing": "NaS, S at 0.9 Å, S₃ at 1.5 Å, Na₂ at 2.2 Å (the cut goes through a plane of NaS₂, and leaves it partly filled, with NaS)", "on_the_relaxed_bare_face": "each element's outermost atom lies at a depth of 0.0 Å for S and 0.3 Å for Na", "hse06_gap_eV": 2.77, "r2scan_rvv10_gap_without_spin_orbit_coupling_eV": 1.96, "spin_orbit_coupling_included": false, "bare_ionisation_energy_eV": 5.09, "bare_electron_affinity_eV": 2.32}, "film": {"formula": "Pb2ZrTiO6", "space_group": "I4mm", "lattice_lengths_A": [5.683, 5.683, 8.287], "face": "(100)", "cells_in_the_ending": 1, "outer_planes_before_relaxing": "O₂, Pb₂ZrTiO₂ at 1.5 Å, O₄ at 2.9 Å (the cut goes through a plane of O₄, and leaves it partly filled, with O₂)", "on_the_relaxed_bare_face": "each element's outermost atom lies at a depth of 0.0 Å for Pb, 0.4 Å for O, 1.8 Å for Zr and 2.3 Å for Ti", "note": "The lattice lengths are the unstrained crystal's, and the bare levels the strained film's.", "hse06_gap_eV": 3.11, "r2scan_rvv10_gap_without_spin_orbit_coupling_eV": 2.58, "spin_orbit_coupling_included": true, "bare_ionisation_energy_eV": 5.5, "bare_electron_affinity_eV": 2.38}, "fit": "2 cells of Pb₂ZrTiO₆(100) on 1 of Na₂S₅(110), with [010] along [001], in 93.3 Å² and 224 atoms; the film is strained by +1.0% and −1.9% in the plane and +0.5% along its normal", "values": {"valence_offset_eV": null, "conduction_offset_eV": null, "work_of_separation_J_per_m2": 0.36, "shortest_distance_across_A": 2.28, "interface_dipole_eV": null, "alignment": null}, "standard_errors": {}, "definitions": {"valence_offset_eV": "The film's valence edge less the substrate's.", "conduction_offset_eV": "The film's conduction edge less the substrate's.", "work_of_separation_J_per_m2": "The energy to part the interface into two relaxed slabs, with the film still strained.", "shortest_distance_across_A": "The shortest distance between an atom of the substrate and one of the film.", "interface_dipole_eV": "How far joining raises the film's levels against the substrate's, from where a common vacuum level puts them."}, "search": ["the learned potential PET-MAD, with D3's dispersion, relaxed 32 placings, and has a work of separation of 0.68 J/m² for this one, against its own bare slabs", "Na₂S₅ ends, before relaxing and in one cell of its face, in NaS, S at 0.9 Å, S₃ at 1.5 Å, Na₂ at 2.2 Å (the cut goes through a plane of NaS₂, and leaves it partly filled, with NaS)", "Pb₂ZrTiO₆ ends, before relaxing and in one cell of its face, in O₂, Pb₂ZrTiO₂ at 1.5 Å, O₄ at 2.9 Å (the cut goes through a plane of O₄, and leaves it partly filled, with O₂)", "Pb₂ZrTiO₆'s indices are on its ordered cell's axes, and its (100) is the (110) face of its parent perovskite"], "other_endings": [], "bonding": "shortest distance across 2.28 Å (O–Na, the film's atom first); contacts within 1.17 times their covalent radii and 0.7 Å of both atoms' shortest: O–Na 5.4 per nm² at 2.28–2.64 Å, Zr–S 2.1 per nm² at 2.86–3.14 Å, Pb–S 2.1 per nm² at 2.86–2.93 Å", "structure": {"cell_A": [[5.74, 0.0, 0.0], [0.0, 16.257, 0.0], [0.0, 0.0, 56.0]], "symbols": "S Na S S S S Na Na S S S S S Na Na S S S S S Na Na S S S S S Na Na S S S S S Na Na S S S S S Na Na S S S S S Na Na S S S S S Na Na S S S S S Na Na S S S S S Na Na S S S S S Na Na S S S S Na S O O Pb Pb Zr Ti O O O O O O Pb Pb Zr Ti O O O O O O Pb Pb Zr Ti O O O O O O Pb Pb Zr Ti O O O O O O Pb Pb Zr Ti O O O O O O Pb Pb Zr Ti O O O O O O Pb Pb Zr Ti O O O O O O Pb Pb Zr Ti O O O O O O Pb Pb Zr Ti O O O O O O Pb Pb Zr Ti O O O O O O Pb Pb Zr Ti O O O O O O Pb Pb Zr Ti O O O O O O Pb Pb Zr Ti O O O O O O Pb Pb Zr Ti O O O O", "substrate_atoms": 84, "positions_from_the_learned_potential_A": [[4.97, 3.69, 7.48], [1.48, 5.38, 7.81], [0.86, 2.81, 8.39], [4.07, 5.0, 8.83], [4.86, 10.51, 8.94], [5.03, 6.87, 8.84], [2.9, 8.74, 9.84], [0.05, 0.57, 9.84], [0.68, 10.55, 10.25], [0.86, 6.74, 10.19], [1.56, 12.45, 10.25], [3.55, 2.2, 10.82], [4.77, 14.57, 10.95], [1.22, 3.99, 11.0], [4.08, 11.83, 11.52], [1.98, 1.23, 11.72], [0.67, 13.62, 11.73], [4.47, 3.37, 12.28], [3.87, 9.1, 12.37], [3.52, 5.22, 12.37], [0.02, 7.06, 12.98], [2.88, 15.13, 13.01], [2.23, 8.9, 13.6], [1.92, 5.04, 13.66], [1.3, 10.74, 13.7], [5.1, 0.48, 14.15], [3.82, 12.84, 14.29], [1.69, 2.29, 14.31], [4.56, 10.05, 15.01], [0.95, 15.77, 15.03], [2.23, 11.87, 15.17], [4.16, 1.61, 15.61], [4.79, 7.31, 15.65], [5.1, 3.45, 15.72], [2.87, 5.29, 16.33], [0.0, 13.42, 16.33], [0.64, 7.13, 16.95], [0.95, 3.28, 17.01], [1.57, 8.98, 17.05], [3.51, 14.97, 17.5], [4.79, 11.08, 17.64], [1.18, 0.53, 17.66], [4.05, 8.29, 18.36], [1.92, 14.0, 18.38], [0.64, 10.11, 18.52], [4.44, 16.1, 18.96], [3.82, 5.54, 19.01], [3.51, 1.69, 19.07], [0.0, 3.53, 19.68], [2.87, 11.66, 19.68], [2.23, 5.37, 20.3], [1.92, 1.51, 20.36], [1.3, 7.21, 20.4], [5.1, 13.21, 20.85], [3.82, 9.31, 20.99], [1.69, 15.02, 21.01], [4.56, 6.53, 21.71], [0.95, 12.24, 21.73], [2.23, 8.34, 21.87], [4.16, 14.34, 22.32], [4.79, 3.78, 22.36], [5.19, 16.14, 22.55], [2.92, 1.69, 23.07], [5.72, 9.9, 22.99], [0.76, 3.66, 23.5], [0.97, 15.93, 23.93], [1.64, 5.53, 23.59], [3.52, 11.38, 24.52], [4.8, 7.61, 24.27], [1.14, 13.17, 24.45], [4.16, 4.73, 24.94], [1.74, 10.55, 25.11], [0.69, 6.67, 25.06], [4.4, 12.3, 26.17], [4.11, 1.82, 25.7], [3.5, 14.15, 26.35], [0.13, 16.12, 26.77], [2.37, 8.61, 26.85], [2.57, 1.89, 27.06], [2.05, 14.23, 27.85], [1.58, 3.68, 26.65], [3.64, 6.25, 27.2], [5.22, 2.73, 28.1], [1.95, 5.3, 27.87], [2.75, 12.91, 48.52], [5.11, 0.8, 48.45], [3.68, 2.87, 47.53], [3.94, 15.16, 47.62], [1.18, 13.02, 47.4], [0.72, 0.8, 47.31], [0.81, 15.01, 47.5], [1.17, 2.68, 47.4], [5.51, 0.72, 45.77], [2.61, 0.53, 46.35], [2.22, 12.98, 45.75], [5.03, 12.79, 46.14], [0.82, 15.19, 44.43], [1.08, 3.06, 44.53], [3.74, 0.79, 44.64], [3.87, 13.0, 44.67], [3.62, 2.77, 44.68], [3.94, 14.85, 44.59], [2.38, 12.76, 43.19], [5.16, 12.76, 43.2], [5.25, 0.57, 43.12], [2.3, 0.57, 43.11], [3.77, 3.11, 41.73], [3.77, 15.3, 41.73], [0.9, 13.03, 41.73], [0.9, 0.83, 41.73], [0.9, 14.97, 41.73], [0.9, 2.64, 41.73], [5.25, 0.57, 40.34], [2.29, 0.57, 40.34], [2.38, 12.76, 40.26], [5.17, 12.76, 40.26], [0.9, 15.3, 38.87], [0.9, 3.11, 38.87], [3.77, 0.84, 38.87], [3.77, 13.03, 38.87], [3.77, 2.78, 38.87], [3.77, 14.83, 38.87], [2.38, 12.76, 37.48], [5.16, 12.76, 37.48], [5.25, 0.57, 37.4], [2.3, 0.57, 37.4], [3.77, 3.11, 36.01], [3.77, 15.3, 36.01], [0.9, 13.03, 36.01], [0.9, 0.83, 36.01], [0.9, 14.97, 36.01], [0.9, 2.64, 36.02], [5.25, 0.57, 34.62], [2.29, 0.57, 34.63], [2.33, 12.79, 34.42], [5.12, 12.73, 34.64], [0.67, 15.09, 33.17], [0.58, 2.91, 33.3], [3.64, 0.72, 33.12], [3.72, 12.96, 33.06], [3.86, 2.76, 33.08], [3.91, 14.83, 33.15], [2.71, 12.8, 31.49], [5.52, 12.91, 32.04], [5.34, 0.71, 31.83], [2.44, 0.7, 31.51], [3.46, 2.84, 30.57], [3.87, 15.02, 29.87], [0.83, 12.98, 30.32], [0.73, 0.74, 30.43], [0.98, 15.0, 30.48], [1.1, 2.71, 30.25], [5.47, 0.61, 28.96], [4.89, 13.01, 29.29], [2.75, 4.79, 48.52], [5.11, 8.93, 48.45], [3.68, 11.0, 47.53], [3.94, 7.03, 47.62], [1.18, 4.89, 47.4], [0.72, 8.93, 47.31], [0.81, 6.89, 47.5], [1.17, 10.81, 47.4], [5.51, 8.85, 45.77], [2.61, 8.66, 46.35], [2.22, 4.85, 45.75], [5.03, 4.66, 46.14], [0.82, 7.06, 44.43], [1.08, 11.19, 44.53], [3.74, 8.92, 44.64], [3.87, 4.87, 44.67], [3.62, 10.9, 44.68], [3.94, 6.72, 44.59], [2.38, 4.64, 43.19], [5.16, 4.63, 43.2], [5.25, 8.7, 43.12], [2.3, 8.7, 43.11], [3.77, 11.24, 41.73], [3.77, 7.17, 41.73], [0.9, 4.9, 41.73], [0.9, 8.96, 41.73], [0.9, 6.84, 41.73], [0.9, 10.77, 41.73], [5.25, 8.7, 40.34], [2.29, 8.7, 40.34], [2.38, 4.63, 40.26], [5.17, 4.63, 40.26], [0.9, 7.17, 38.87], [0.9, 11.23, 38.87], [3.77, 8.97, 38.87], [3.77, 4.9, 38.87], [3.77, 10.9, 38.87], [3.77, 6.7, 38.87], [2.38, 4.64, 37.48], [5.16, 4.63, 37.48], [5.25, 8.7, 37.4], [2.3, 8.7, 37.4], [3.77, 11.24, 36.01], [3.77, 7.17, 36.01], [0.9, 4.9, 36.01], [0.9, 8.96, 36.01], [0.9, 6.84, 36.01], [0.9, 10.77, 36.02], [5.25, 8.7, 34.62], [2.29, 8.7, 34.63], [2.32, 4.68, 34.49], [5.07, 4.6, 34.68], [1.0, 7.07, 33.34], [0.75, 11.13, 33.25], [3.82, 8.92, 33.06], [3.71, 4.91, 33.14], [3.92, 10.92, 33.08], [3.73, 6.74, 33.2], [2.61, 4.76, 31.6], [5.41, 4.76, 32.11], [4.94, 8.84, 31.39], [2.08, 8.79, 31.93], [3.98, 10.98, 30.15], [3.91, 6.86, 30.03], [0.71, 4.85, 30.41], [1.09, 8.88, 30.41], [0.64, 6.93, 30.28], [0.7, 10.82, 30.28], [2.3, 8.85, 29.13], [4.85, 4.58, 29.38]], "relaxed_positions_A": [[4.97, 3.69, 7.48], [1.48, 5.38, 7.81], [0.86, 2.81, 8.39], [4.07, 5.0, 8.83], [4.86, 10.51, 8.94], [5.03, 6.87, 8.84], [2.9, 8.74, 9.84], [0.05, 0.57, 9.84], [0.68, 10.55, 10.25], [0.86, 6.74, 10.19], [1.56, 12.45, 10.25], [3.55, 2.2, 10.82], [4.77, 14.57, 10.95], [1.22, 3.99, 11.0], [4.08, 11.83, 11.52], [1.98, 1.23, 11.72], [0.67, 13.62, 11.73], [4.47, 3.37, 12.28], [3.87, 9.1, 12.37], [3.52, 5.22, 12.37], [0.02, 7.06, 12.98], [2.88, 15.13, 13.01], [2.23, 8.9, 13.6], [1.92, 5.04, 13.66], [1.3, 10.74, 13.7], [5.1, 0.48, 14.15], [3.82, 12.84, 14.29], [1.69, 2.29, 14.31], [4.56, 10.05, 15.01], [0.95, 15.77, 15.03], [2.23, 11.87, 15.17], [4.16, 1.61, 15.61], [4.79, 7.31, 15.65], [5.1, 3.45, 15.72], [2.87, 5.29, 16.33], [0.0, 13.42, 16.33], [0.64, 7.13, 16.95], [0.95, 3.28, 17.01], [1.57, 8.98, 17.05], [3.51, 14.97, 17.5], [4.79, 11.08, 17.64], [1.18, 0.53, 17.66], [4.05, 8.29, 18.36], [1.92, 14.0, 18.38], [0.64, 10.11, 18.52], [4.44, 16.1, 18.96], [3.82, 5.54, 19.01], [3.51, 1.69, 19.07], [0.0, 3.53, 19.68], [2.87, 11.66, 19.68], [2.23, 5.37, 20.3], [1.92, 1.51, 20.36], [1.3, 7.21, 20.4], [5.1, 13.21, 20.85], [3.82, 9.31, 20.99], [1.69, 15.02, 21.01], [4.56, 6.53, 21.71], [0.95, 12.24, 21.73], [2.23, 8.34, 21.87], [4.16, 14.34, 22.32], [4.79, 3.78, 22.36], [5.18, 16.14, 22.53], [2.92, 1.69, 23.08], [5.73, 9.9, 22.99], [0.74, 3.65, 23.54], [0.97, 15.92, 23.91], [1.63, 5.53, 23.61], [3.52, 11.38, 24.48], [4.79, 7.6, 24.26], [1.14, 13.17, 24.46], [4.13, 4.76, 24.94], [1.75, 10.54, 25.1], [0.68, 6.65, 25.07], [4.41, 12.31, 26.1], [4.13, 1.83, 25.72], [3.52, 14.18, 26.3], [0.15, 16.11, 26.78], [2.31, 8.61, 26.89], [2.6, 1.9, 27.09], [2.07, 14.25, 27.79], [1.58, 3.68, 26.68], [3.63, 6.28, 27.22], [5.26, 2.7, 28.14], [1.99, 5.27, 27.9], [2.74, 12.9, 48.53], [5.09, 0.79, 48.46], [3.67, 2.86, 47.54], [3.93, 15.15, 47.63], [1.16, 13.01, 47.41], [0.7, 0.79, 47.32], [0.79, 15.0, 47.51], [1.15, 2.67, 47.41], [5.49, 0.71, 45.78], [2.59, 0.52, 46.36], [2.2, 12.97, 45.76], [5.02, 12.78, 46.15], [0.8, 15.18, 44.44], [1.06, 3.05, 44.53], [3.72, 0.78, 44.65], [3.86, 12.99, 44.68], [3.6, 2.76, 44.68], [3.92, 14.83, 44.6], [2.36, 12.75, 43.2], [5.15, 12.75, 43.2], [5.23, 0.56, 43.13], [2.28, 0.56, 43.12], [3.75, 3.1, 41.73], [3.75, 15.29, 41.73], [0.88, 13.02, 41.73], [0.88, 0.82, 41.73], [0.88, 14.96, 41.74], [0.89, 2.63, 41.74], [5.23, 0.56, 40.35], [2.28, 0.56, 40.35], [2.36, 12.75, 40.27], [5.15, 12.75, 40.27], [0.88, 15.29, 38.88], [0.88, 3.09, 38.88], [3.75, 0.83, 38.88], [3.75, 13.02, 38.88], [3.75, 2.76, 38.88], [3.76, 14.82, 38.88], [2.36, 12.75, 37.49], [5.15, 12.75, 37.49], [5.23, 0.56, 37.41], [2.28, 0.56, 37.41], [3.75, 3.1, 36.02], [3.75, 15.29, 36.02], [0.88, 13.02, 36.02], [0.88, 0.82, 36.02], [0.88, 14.96, 36.02], [0.89, 2.63, 36.03], [5.23, 0.56, 34.63], [2.28, 0.56, 34.63], [2.31, 12.77, 34.42], [5.09, 12.72, 34.65], [0.67, 15.08, 33.18], [0.59, 2.89, 33.29], [3.63, 0.71, 33.13], [3.72, 12.96, 33.08], [3.85, 2.75, 33.09], [3.89, 14.82, 33.16], [2.71, 12.8, 31.5], [5.51, 12.91, 32.07], [5.34, 0.7, 31.84], [2.45, 0.69, 31.51], [3.46, 2.83, 30.56], [3.86, 15.0, 29.9], [0.82, 12.97, 30.36], [0.74, 0.72, 30.44], [0.98, 14.99, 30.5], [1.09, 2.69, 30.26], [5.48, 0.57, 28.96], [4.9, 13.01, 29.31], [2.74, 4.77, 48.53], [5.09, 8.92, 48.46], [3.67, 10.99, 47.54], [3.93, 7.02, 47.63], [1.16, 4.88, 47.41], [0.7, 8.92, 47.32], [0.79, 6.87, 47.51], [1.15, 10.8, 47.41], [5.49, 8.83, 45.78], [2.59, 8.65, 46.36], [2.2, 4.84, 45.76], [5.02, 4.65, 46.15], [0.8, 7.05, 44.44], [1.06, 11.17, 44.53], [3.72, 8.91, 44.65], [3.86, 4.86, 44.68], [3.6, 10.89, 44.68], [3.92, 6.71, 44.6], [2.36, 4.63, 43.2], [5.15, 4.62, 43.2], [5.23, 8.69, 43.13], [2.28, 8.69, 43.12], [3.75, 11.23, 41.73], [3.75, 7.16, 41.73], [0.88, 4.89, 41.73], [0.88, 8.95, 41.73], [0.88, 6.83, 41.74], [0.89, 10.75, 41.74], [5.23, 8.69, 40.35], [2.28, 8.69, 40.35], [2.36, 4.62, 40.27], [5.15, 4.62, 40.27], [0.88, 7.16, 38.88], [0.88, 11.22, 38.88], [3.75, 8.95, 38.88], [3.75, 4.89, 38.88], [3.75, 10.89, 38.88], [3.76, 6.69, 38.88], [2.36, 4.63, 37.49], [5.15, 4.62, 37.49], [5.23, 8.69, 37.41], [2.28, 8.69, 37.41], [3.75, 11.23, 36.02], [3.75, 7.16, 36.02], [0.88, 4.89, 36.02], [0.88, 8.95, 36.02], [0.88, 6.83, 36.02], [0.89, 10.75, 36.03], [5.23, 8.69, 34.63], [2.28, 8.69, 34.63], [2.3, 4.67, 34.49], [5.05, 4.59, 34.68], [0.97, 7.03, 33.34], [0.76, 11.1, 33.24], [3.8, 8.91, 33.08], [3.71, 4.89, 33.16], [3.91, 10.91, 33.06], [3.72, 6.72, 33.21], [2.6, 4.74, 31.6], [5.4, 4.75, 32.12], [4.91, 8.8, 31.39], [2.05, 8.77, 31.94], [3.96, 10.99, 30.2], [3.89, 6.83, 30.08], [0.7, 4.84, 30.42], [1.06, 8.87, 30.42], [0.63, 6.91, 30.28], [0.68, 10.81, 30.34], [2.27, 8.85, 29.15], [4.85, 4.56, 29.39]], "largest_force_eV_per_A": 0.077}, "notes_on_the_results": {"warnings": ["Na₂S₅'s bare levels, and so the dipole, are those of its partly filled plane, and may be far from a real surface's. So may the line-up, where the crystals hardly bond.", "Alone, the slab of Pb₂ZrTiO₆ carries a field, by which its bare levels were moved 0.12 eV.", "Pb₂ZrTiO₆'s bare levels, and so the dipole, are those of its partly filled plane, and may be far from a real surface's. So may the line-up, where the crystals hardly bond.", "The joined cell has rearranged, moving an atom of O in Pb₂ZrTiO₆ by 2.5 Å, and another search could end elsewhere.", "Alone, the slab of Pb₂ZrTiO₆ has rearranged, moving an atom of O by 2.9 Å. Its bare levels are that slab's, and the work is measured against it.", "The joined cell is the search's own, and wasn't started again from the lower bare film, so it may not be the lowest. A lower one would have a higher work, and could have another line-up and dipole.", "The comparison with measurements had each search's own bare slabs and joined cell, so it doesn't test a work that is found this way.", "The comparison with measurements had no search of the whole zone, and took every spin–orbit shift from r²SCAN, so it doesn't test how the edges of Pb₂ZrTiO₆ are found here."], "why_null": "Values of valence_offset_eV, conduction_offset_eV, interface_dipole_eV and alignment that aren't known to be sound are left out."}, "run_times": ["structure search with the learned potential PET-MAD and D3 (224 atoms): 705 s on 16 vCPUs (Intel Xeon).", "r²SCAN+rVV10 potentials and edges of a bulk crystal in our DFT code, 2 runs (10 to 28 atoms): 7 to 12 s each on 16 vCPUs (AMD EPYC).", "HSE06 band edges of a bulk crystal in our DFT code (28 atoms): 9 s on 60 vCPUs (AMD EPYC).", "HSE06 band edges of a bulk crystal in our DFT code (10 atoms): 39 s on 16 vCPUs (Intel Xeon).", "r²SCAN+rVV10 relaxation of a slab in our DFT code, 3 runs (84 to 224 atoms): 66 to 1,626 s each on 16 vCPUs (AMD EPYC, Intel Xeon).", "r²SCAN+rVV10 single point of a slab in our DFT code, 3 runs (84 to 224 atoms): 34 to 311 s each on 16 vCPUs (AMD EPYC, Intel Xeon).", "r²SCAN+rVV10 relaxation of the film that starts from the table's slab in our DFT code (140 atoms): 556 s on 16 vCPUs (Intel Xeon).", "r²SCAN+rVV10 single point of the film that starts from the table's slab in our DFT code (140 atoms): 200 s on 16 vCPUs (Intel Xeon).", "HSE06 band edges of Na₂S₅, at listed points and over the zone, in our DFT code (28 atoms): 15 s on 16 vCPUs (AMD EPYC).", "HSE06 band edges of Pb₂ZrTiO₆, at listed points and over the zone, in our DFT code (10 atoms): 21 s on 16 vCPUs (AMD EPYC).", "HSE06 band edges of Pb₂ZrTiO₆ over the zone, without and with spin–orbit coupling, each started from r²SCAN, in our DFT code (10 atoms): 351 s on 16 vCPUs (Intel Xeon)."]}